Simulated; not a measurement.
{"material": "P2₁/m HfSe₃(001) on Pnma BaCO₃(101)", "family": "junctions of semiconductors and insulators", "design": {"substrate": "BaCO3", "film": "HfSe3", "fit": 1}, "method": "One abrupt interface between two stoichiometric slabs in vacuum, at 0 K, with the film strained to the substrate. Indices are on the axes of each space group's standard setting. Each crystal was relaxed beforehand in r²SCAN+rVV10 in VASP. The learned potential PET-MAD ranked its faces and endings, and with D3 chose the arrangement, and but for magnetic metals and some other magnets set the film's thinning and inner displacements and each slab's far face, which DFT holds as they are. r²SCAN+rVV10 in our DFT code (PAW, 480 eV, dipole correction) relaxed up to 6 Å on each side of the interface, and the same atoms of each slab alone, for up to three pairs of endings. The values are those of the pair with the highest work of separation less the cost of its two cuts, which is the potential's less what the bare slabs gain in DFT. Band edges are those of the unstrained bulk crystals in HSE06, plus any spin–orbit shift from r²SCAN in VASP, lined up by the atoms' potentials in each slab's middle, and followed to the interface along any field there.", "check_against_measurements": {"summary": "The valence offsets were compared with published measurements on 103 pairs, whatever face was measured, and the conduction offsets on 40, many of them derived from measured gaps. They were 0.91 and 0.93 eV off (root mean square). Half of the valence offsets were within 0.38 eV, but 19 missed by over 1 eV, and the worst by 3.9 eV. Sorted afterwards, those with a face that is said to be made neutral by a partly filled plane, or with a warning of a field, did no better than predicting no change, and those with a gap of over 6 eV were about 1.2 eV off. The work and the dipole are unchecked. About a fifth of the library was added after this comparison: most of its magnets, ordered alloys and semimetals, every crystal of over 24 atoms, and those with Pr, Nd or a noble gas.", "properties": {"valence offset": {"bar": "missed, with a mean error in a change of 0.92 eV, against a bar of 0.35 and 1.76 for predicting no change", "least_change_taken_as_resolved": "0.95 eV"}, "conduction offset": {"bar": "missed, with a mean error in a change of 0.70 eV, against a bar of 0.35 and 1.42 for predicting no change", "least_change_taken_as_resolved": "0.95 eV"}}}, "warnings": ["Nothing tests how far the two crystals would react in time, or whether this interface could be grown. Other faces, endings or oxygen contents can give very different values."], "substrate": {"formula": "BaCO3", "space_group": "Pnma", "lattice_lengths_A": [6.271, 5.323, 8.919], "face": "(101)", "cells_in_the_ending": 1, "outer_planes_before_relaxing": "O₂, BaC at 0.3 Å, O₃ at 0.9 Å, BaC at 1.2 Å", "on_the_relaxed_bare_face": "each element's outermost atom lies at a depth of 0.0 Å for O, 0.3 Å for C and 0.3 Å for Ba", "hse06_gap_eV": 6.26, "r2scan_rvv10_gap_without_spin_orbit_coupling_eV": 4.91, "spin_orbit_coupling_included": true, "bare_ionisation_energy_eV": 6.38, "bare_electron_affinity_eV": 0.12}, "film": {"formula": "HfSe3", "space_group": "P2_1/m", "lattice_lengths_A": [5.377, 3.723, 9.495], "face": "(001)", "cells_in_the_ending": 1, "outer_planes_before_relaxing": "Se₂, Hf at 1.6 Å, Se at 2.6 Å", "on_the_relaxed_bare_face": "each element's outermost atom lies at a depth of 0.0 Å for Se and 1.6 Å for Hf", "note": "The lattice lengths are the unstrained crystal's, and the bare levels the strained film's.", "hse06_gap_eV": 0.83, "r2scan_rvv10_gap_without_spin_orbit_coupling_eV": 0.45, "spin_orbit_coupling_included": true, "bare_ionisation_energy_eV": 5.55, "bare_electron_affinity_eV": 4.73}, "fit": "3 cells of HfSe₃(001) on 1 of BaCO₃(101), with [100] along [010], in 58.0 Å² and 152 atoms; the film is strained by −1.0% and −2.4% in the plane and +1.8% along its normal", "values": {"valence_offset_eV": 0.97, "conduction_offset_eV": -4.47, "work_of_separation_J_per_m2": 0.26, "shortest_distance_across_A": 3.3, "interface_dipole_eV": 0.14, "alignment": "straddling (type I), with the lower conduction edge in HfSe₃ and the higher valence edge in HfSe₃"}, "standard_errors": {}, "definitions": {"valence_offset_eV": "The film's valence edge less the substrate's.", "conduction_offset_eV": "The film's conduction edge less the substrate's.", "work_of_separation_J_per_m2": "The energy to part the interface into two relaxed slabs, with the film still strained.", "shortest_distance_across_A": "The shortest distance between an atom of the substrate and one of the film.", "interface_dipole_eV": "How far joining raises the film's levels against the substrate's, from where a common vacuum level puts them."}, "search": ["the learned potential PET-MAD, with D3's dispersion, relaxed 32 placings, and has a work of separation of 0.30 J/m² for this one", "BaCO₃ ends, before relaxing and in one cell of its face, in O₂, BaC at 0.3 Å, O₃ at 0.9 Å, BaC at 1.2 Å", "HfSe₃ ends, before relaxing and in one cell of its face, in Se₂, Hf at 1.6 Å, Se at 2.6 Å"], "other_endings": [], "bonding": "shortest distance across 3.30 Å (Se–O, the film's atom first); contacts within 1.17 times their covalent radii and 0.7 Å of both atoms' shortest: Se–Ba 3.4 per nm² at 3.47–3.73 Å", "structure": {"cell_A": [[5.323, 0.0, 0.0], [0.0, 10.903, 0.0], [0.0, 0.0, 60.48]], "symbols": "O O Ba C O O O Ba C O O C Ba O O O C Ba O O O O Ba C O O O Ba C O O C Ba O O O C Ba O O O O Ba C O O O Ba C O O C Ba O O O C Ba O O O O Ba C O O O Ba C O O C Ba O O O C Ba O O Se Se Hf Se Se Hf Se Se Se Se Hf Se Se Hf Se Se Se Se Hf Se Se Hf Se Se Se Se Hf Se Se Hf Se Se Se Se Hf Se Se Hf Se Se Se Se Hf Se Se Hf Se Se Se Se Hf Se Se Hf Se Se Se Se Hf Se Se Hf Se Se Se Se Hf Se Se Hf Se Se", "substrate_atoms": 80, "positions_from_the_learned_potential_A": [[5.11, 10.7, 6.52], [2.86, 10.71, 6.51], [1.32, 2.09, 6.87], [3.98, 0.34, 6.81], [0.21, 4.52, 7.33], [2.44, 4.51, 7.34], [3.98, 1.5, 7.42], [1.33, 8.83, 7.62], [1.33, 5.09, 7.6], [1.33, 6.25, 8.2], [3.99, 8.29, 8.46], [3.99, 9.29, 9.26], [3.99, 5.66, 9.22], [1.33, 2.11, 9.49], [5.1, 9.82, 9.64], [2.87, 9.82, 9.64], [1.33, 3.22, 10.17], [3.99, 1.45, 10.2], [0.21, 3.75, 10.52], [2.45, 3.74, 10.53], [5.11, 7.01, 11.54], [2.87, 7.01, 11.54], [1.33, 9.32, 11.87], [3.99, 7.54, 11.91], [0.21, 0.95, 12.41], [2.45, 0.95, 12.41], [3.99, 8.63, 12.62], [1.33, 5.1, 12.73], [1.33, 1.48, 12.78], [1.33, 2.51, 13.56], [3.99, 4.62, 13.63], [3.99, 5.65, 14.42], [3.99, 2.04, 14.47], [1.33, 9.41, 14.58], [5.11, 6.18, 14.79], [2.87, 6.18, 14.79], [1.33, 10.49, 15.28], [3.99, 8.71, 15.33], [0.21, 0.12, 15.66], [2.45, 0.12, 15.66], [5.11, 3.4, 16.67], [2.87, 3.4, 16.67], [1.33, 5.72, 17.0], [3.99, 3.93, 17.04], [0.21, 8.25, 17.54], [2.45, 8.25, 17.54], [3.99, 5.02, 17.75], [1.33, 1.49, 17.86], [1.33, 8.78, 17.91], [1.33, 9.81, 18.69], [3.99, 1.01, 18.76], [3.99, 2.04, 19.55], [3.99, 9.33, 19.6], [1.33, 5.8, 19.71], [5.11, 2.57, 19.92], [2.87, 2.57, 19.92], [1.33, 6.89, 20.41], [3.99, 5.11, 20.46], [0.21, 7.41, 20.78], [2.45, 7.41, 20.78], [5.11, 10.67, 21.8], [2.88, 10.69, 21.78], [1.33, 2.08, 22.15], [3.99, 0.31, 22.15], [0.22, 4.63, 22.66], [2.45, 4.62, 22.67], [4.0, 1.41, 22.83], [1.33, 8.76, 23.11], [1.34, 5.15, 23.05], [1.34, 6.15, 23.86], [3.99, 8.16, 24.07], [3.99, 9.3, 24.7], [4.0, 5.59, 24.75], [1.36, 1.95, 24.9], [5.11, 9.84, 25.02], [2.89, 9.89, 24.96], [1.35, 3.14, 25.43], [4.03, 1.36, 25.51], [0.22, 3.7, 25.67], [2.46, 3.71, 25.72], [0.76, 0.32, 53.97], [3.13, 0.3, 53.96], [1.94, 2.13, 52.33], [4.61, 2.13, 51.34], [1.94, 0.31, 50.34], [4.61, 0.31, 49.36], [3.43, 2.04, 47.7], [0.45, 2.22, 47.69], [1.99, 0.24, 44.39], [4.35, 0.39, 44.39], [3.17, 2.12, 42.74], [0.51, 2.13, 41.76], [3.17, 0.31, 40.75], [0.5, 0.31, 39.77], [4.65, 2.04, 38.12], [1.67, 2.22, 38.11], [3.21, 0.24, 34.8], [0.24, 0.39, 34.8], [4.39, 2.12, 33.15], [1.73, 2.13, 32.17], [4.39, 0.29, 31.18], [1.72, 0.31, 30.17], [0.45, 2.12, 28.62], [3.02, 2.13, 28.65], [0.76, 3.96, 53.97], [3.13, 3.94, 53.96], [1.94, 5.76, 52.33], [4.61, 5.76, 51.34], [1.94, 3.95, 50.34], [4.61, 3.95, 49.36], [3.43, 5.67, 47.7], [0.45, 5.85, 47.69], [1.99, 3.87, 44.39], [4.35, 4.02, 44.39], [3.17, 5.76, 42.74], [0.51, 5.76, 41.76], [3.17, 3.95, 40.75], [0.5, 3.95, 39.77], [4.65, 5.67, 38.12], [1.67, 5.85, 38.11], [3.21, 3.87, 34.8], [0.24, 4.02, 34.8], [4.39, 5.76, 33.15], [1.73, 5.76, 32.15], [4.39, 3.96, 31.17], [1.72, 3.93, 30.15], [0.54, 5.77, 28.53], [2.89, 5.77, 28.5], [0.76, 7.59, 53.97], [3.13, 7.57, 53.96], [1.94, 9.4, 52.33], [4.61, 9.4, 51.34], [1.94, 7.58, 50.34], [4.61, 7.58, 49.36], [3.43, 9.3, 47.7], [0.45, 9.49, 47.69], [1.99, 7.5, 44.39], [4.35, 7.66, 44.39], [3.17, 9.39, 42.74], [0.51, 9.4, 41.76], [3.17, 7.58, 40.75], [0.5, 7.58, 39.77], [4.65, 9.3, 38.12], [1.67, 9.49, 38.11], [3.21, 7.5, 34.8], [0.24, 7.66, 34.8], [4.39, 9.39, 33.15], [1.73, 9.39, 32.17], [4.39, 7.58, 31.16], [1.73, 7.59, 30.16], [0.54, 9.4, 28.53], [2.9, 9.41, 28.5]], "relaxed_positions_A": [[5.11, 10.7, 6.52], [2.86, 10.71, 6.51], [1.32, 2.09, 6.87], [3.98, 0.34, 6.81], [0.21, 4.52, 7.33], [2.44, 4.51, 7.34], [3.98, 1.5, 7.42], [1.33, 8.83, 7.62], [1.33, 5.09, 7.6], [1.33, 6.25, 8.2], [3.99, 8.29, 8.46], [3.99, 9.29, 9.26], [3.99, 5.66, 9.22], [1.33, 2.11, 9.49], [5.1, 9.82, 9.64], [2.87, 9.82, 9.64], [1.33, 3.22, 10.17], [3.99, 1.45, 10.2], [0.21, 3.75, 10.52], [2.45, 3.74, 10.53], [5.11, 7.01, 11.54], [2.87, 7.01, 11.54], [1.33, 9.32, 11.87], [3.99, 7.54, 11.91], [0.21, 0.95, 12.41], [2.45, 0.95, 12.41], [3.99, 8.63, 12.62], [1.33, 5.1, 12.73], [1.33, 1.48, 12.78], [1.33, 2.51, 13.56], [3.99, 4.62, 13.63], [3.99, 5.65, 14.42], [3.99, 2.04, 14.47], [1.33, 9.41, 14.58], [5.11, 6.18, 14.79], [2.87, 6.18, 14.79], [1.33, 10.49, 15.28], [3.99, 8.71, 15.33], [0.21, 0.12, 15.66], [2.45, 0.12, 15.66], [5.11, 3.4, 16.67], [2.87, 3.4, 16.67], [1.33, 5.72, 17.0], [3.99, 3.93, 17.04], [0.21, 8.25, 17.54], [2.45, 8.25, 17.54], [3.99, 5.02, 17.75], [1.33, 1.49, 17.86], [1.33, 8.78, 17.91], [1.33, 9.81, 18.69], [3.99, 1.01, 18.76], [3.99, 2.04, 19.55], [3.99, 9.33, 19.6], [1.33, 5.8, 19.71], [5.11, 2.57, 19.92], [2.87, 2.57, 19.92], [1.33, 6.89, 20.41], [3.99, 5.11, 20.46], [0.21, 7.41, 20.79], [2.45, 7.41, 20.79], [5.11, 10.68, 21.81], [2.87, 10.69, 21.8], [1.33, 2.09, 22.11], [3.99, 0.32, 22.15], [0.21, 4.64, 22.68], [2.45, 4.63, 22.69], [3.99, 1.44, 22.81], [1.33, 8.77, 23.09], [1.33, 5.15, 23.07], [1.33, 6.16, 23.88], [3.98, 8.19, 24.07], [3.99, 9.32, 24.72], [3.99, 5.62, 24.72], [1.35, 2.02, 24.86], [5.11, 9.86, 25.04], [2.88, 9.89, 25.0], [1.34, 3.18, 25.46], [4.02, 1.41, 25.43], [0.21, 3.73, 25.73], [2.46, 3.72, 25.78], [0.76, 0.32, 53.99], [3.13, 0.3, 53.98], [1.94, 2.12, 52.35], [4.61, 2.12, 51.36], [1.95, 0.31, 50.36], [4.61, 0.31, 49.38], [3.43, 2.03, 47.73], [0.46, 2.21, 47.71], [1.99, 0.23, 44.41], [4.35, 0.38, 44.41], [3.17, 2.12, 42.76], [0.51, 2.12, 41.78], [3.17, 0.31, 40.77], [0.5, 0.31, 39.79], [4.65, 2.03, 38.14], [1.67, 2.21, 38.13], [3.21, 0.23, 34.83], [0.24, 0.38, 34.83], [4.39, 2.12, 33.17], [1.73, 2.12, 32.19], [4.39, 0.3, 31.19], [1.73, 0.28, 30.22], [0.57, 2.11, 28.57], [2.93, 2.12, 28.65], [0.76, 3.95, 53.99], [3.13, 3.93, 53.98], [1.94, 5.76, 52.35], [4.61, 5.76, 51.36], [1.95, 3.94, 50.36], [4.61, 3.94, 49.38], [3.43, 5.66, 47.73], [0.46, 5.85, 47.71], [1.99, 3.86, 44.41], [4.35, 4.02, 44.41], [3.17, 5.75, 42.76], [0.51, 5.76, 41.78], [3.17, 3.94, 40.77], [0.5, 3.94, 39.79], [4.65, 5.66, 38.14], [1.67, 5.85, 38.13], [3.21, 3.86, 34.83], [0.24, 4.02, 34.83], [4.39, 5.75, 33.17], [1.73, 5.77, 32.19], [4.39, 3.94, 31.19], [1.72, 3.95, 30.21], [0.54, 5.75, 28.55], [2.91, 5.75, 28.54], [0.76, 7.59, 53.99], [3.13, 7.57, 53.98], [1.94, 9.39, 52.35], [4.61, 9.39, 51.36], [1.95, 7.58, 50.36], [4.61, 7.57, 49.38], [3.43, 9.3, 47.73], [0.46, 9.48, 47.71], [1.99, 7.5, 44.41], [4.35, 7.65, 44.41], [3.17, 9.39, 42.76], [0.51, 9.39, 41.78], [3.17, 7.57, 40.77], [0.5, 7.57, 39.79], [4.65, 9.3, 38.14], [1.67, 9.48, 38.13], [3.21, 7.5, 34.83], [0.24, 7.65, 34.83], [4.39, 9.39, 33.17], [1.73, 9.37, 32.2], [4.39, 7.57, 31.18], [1.73, 7.58, 30.18], [0.55, 9.39, 28.54], [2.92, 9.4, 28.53]], "largest_force_eV_per_A": 0.07}, "run_times": ["structure search with the learned potential PET-MAD and D3 (152 atoms): 386 s on 16 vCPUs (Intel Xeon).", "r²SCAN+rVV10 potentials and edges of a bulk crystal in our DFT code, 2 runs (8 to 20 atoms): 6 s each on 16 vCPUs (AMD EPYC).", "HSE06 band edges of a bulk crystal in our DFT code, 2 runs (8 to 20 atoms): 8 to 15 s each on 16 vCPUs (AMD EPYC).", "r²SCAN+rVV10 relaxation of a slab in our DFT code, 3 runs (72 to 152 atoms): 116 to 2,358 s each on 16 vCPUs (Intel Xeon).", "r²SCAN+rVV10 single point of a slab in our DFT code, 3 runs (72 to 152 atoms): 30 to 183 s each on 16 vCPUs (Intel Xeon)."]}